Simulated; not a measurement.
{"property": "binding of a point defect to a dislocation", "host": "Ir", "host_structure": "fcc", "dislocation": "1/2⟨110⟩ edge dislocation", "burgers_vector": "1/2⟨110⟩, 2.71 Å long", "line": "⟨112⟩", "glide_plane": "{111}", "defect": "interstitial O", "series": ["Interstitials at the 1/2⟨110⟩ edge dislocation in Ir, by defect", "Interstitial O at the dislocations of Ir, by dislocation", "Interstitial O at the 1/2⟨110⟩ edge dislocation in fcc elements, by host"], "definition": "The defect's energy in the perfect crystal less that at its best place found at the core, each over the same cell without it, so that a positive value means attraction. The defect is defined by the atoms added and removed, and may take any shape.", "cell": "A periodic cell of 744 atoms, 9.4 Å long along the line, has two straight dislocations of opposite sign. Each lies 24 Å from the nearest other, and the cell was strained to cancel its mean normal stresses across the line, which leaves shear stresses of up to 1.7 GPa. Like dislocations repeat every 42 Å on a glide plane, which makes a split or spread core narrower than a lone one. One dislocation takes the defect.", "method": "Plane-wave PAW DFT in our DFT code, at 0 K, with no vibrations or spin–orbit coupling. Every run has a cutoff of 330 eV (the middle of its fade, and below the program's default for many elements), with our DFT code's larger frozen core for Ir, and Gaussian smearing of 0.25 eV. PBEsol relaxed the structures, at its own lattice. The values in r²SCAN and RPBE are single points on those, scaled to each one's own volume. Each supercell's energy follows our DFT code's search for lower electronic states, magnetic ones included. The reference is a perfect supercell of 288 atoms with the same length along the line. Forces are under 0.02 eV/Å, with the atoms over 11 Å across the line from the defect held, on a 1×1×2 k-mesh that is shifted by a quarter step. Half-shifted meshes of 2×2×7 and 3×3×7 in the two cells, run from the same moments with no new search, change PBEsol's binding by -0.09 eV, which is added to each method's value. They also decide between places within 0.08 eV.", "search": "At the core the learned potential PET-MAD made 72 relaxations, from unlike hollows and other places and from random leaps. DFT relaxed 3 structures: the lowest of those. The perfect crystal was searched likewise, with 1 in DFT.", "known_errors": "This kind of calculation narrowly missed its check against measurements. r²SCAN gave 9 of 13 bindings within a factor of 1.5 (median error 18%), while H in Al, N in Fe, O in Ta and Ag in Al were 36 to 70% too weak. Differences between like cases had 13 of 16 signs right, but a median error of 53%, where 50% was allowed. That covers only the hosts Al, Fe, Ni, Cu, Ag, Ta and W. In a test with embedded-atom potentials, this cell bound a vacancy 16% more strongly in Al and 26% more strongly in Cu than a cell over twice as wide. In 5 DFT repeats, a line at least half as long again changed the binding by 0.015 eV (3%) on average. In 11 random cases, a search twice as wide and from another seed changed none by over 0.03 eV (3%). On nine bindings in Al, Cu, Mo and W, eight of them in smaller cells, r²SCAN in VASP differed by 0.012 eV (2%) on average, and by at most 0.035 eV (9%). On 27 in Al, Nb and Ta it differed by 0.029 eV (4%) on average, and most for Fe, whose moments differed too: by 0.12 eV (14%) in Ta, and by 0.23 eV in Nb, where our DFT code found no binding. In 58 tests of r²SCAN, PBEsol and RPBE on small cells, these settings gave forces within 0.5% of those at 600 eV with the default cores.", "binding_energy_eV": {"PBEsol": 2.13, "r²SCAN": 2.19, "RPBE": 2.01}, "agreement": "All find attraction. They span 0.18 eV, or 9% of their mean size.", "by_place": {"about": "PBEsol's binding at each unlike place that it relaxed, on the relaxations' mesh, plus the finer meshes' change of the best place's binding. So the other rows can be 0.1 eV off.", "columns": ["x from the core's middle (Å)", "y", "the clean site's volume (% over the crystal's)", "nearest atoms", "binding (eV)"], "rows": [[3.0, 1.6, 5.7, "4 Ir at 1.99–2.11 Å", 2.13], [4.2, 0.9, 2.7, "4 Ir at 1.99–2.09 Å", 1.67], [5.7, 1.7, 4.3, "4 Ir at 1.98–2.08 Å", 1.62]]}, "structures_in_PBEsol": {"about": "Of the main states. Atoms are given in Å from the guest, with z along the line, and at the core y normal to {111}. The crystal's nearest neighbours are 2.71 Å apart. An interstitial's clean site is the six nearest atoms of the clean cell. A Löwdin charge depends on its basis, and suits only a comparison of the two places.", "clean_core": {"atoms_unlike_the_crystal's_by_common_neighbour_analysis_in_4.69_ang_of_line": {"hcp": 8, "other": 9}}, "at_the_core": {"ang_from_the_core's_middle": 3.4, "side": "away from the extra half-plane (stretched)", "clean_site's_Voronoi_volume_percent_over_the_crystal's": 5.7, "nearest_atoms": "4 Ir at 1.99–2.11 Å", "host_atoms_that_moved_over_0.3_bonds": 0, "Lowdin_charge_e": -0.63, "moment_added_to_the_cell_muB": 0.0, "atoms": ["O 0.00 0.00 0.00", "Ir -0.25 1.97 -0.03", "Ir 1.73 -0.39 -0.97", "Ir -1.97 -0.31 -0.54", "Ir -0.48 -0.41 2.02", "Ir -0.60 -2.65 0.58", "Ir 1.25 1.83 2.24", "Ir 0.67 -2.61 -1.76", "Ir 1.97 -2.53 0.59", "Ir 0.22 -0.38 -3.25", "Ir 2.96 -0.24 1.44", "Ir 1.27 1.89 -2.40", "Ir -1.53 1.67 -2.44", "Ir 2.71 1.95 -0.10", "Ir -1.80 1.84 2.40", "Ir -1.87 -2.57 -1.83", "Ir -3.27 -0.31 1.83", "Ir -3.32 1.85 0.04", "Ir 0.69 -2.62 2.92"]}, "in_the_perfect_crystal": {"nearest_atoms": "4 Ir at 1.93 Å", "host_atoms_that_moved_over_0.3_bonds": 0, "Lowdin_charge_e": -0.57, "moment_added_to_the_cell_muB": 0.0, "atoms": ["O 0.00 0.00 0.00", "Ir 0.00 -1.93 0.00", "Ir 0.00 0.65 -1.82", "Ir -1.58 0.65 0.91", "Ir 1.58 0.65 0.90", "Ir 0.00 0.56 3.11", "Ir -1.35 -1.66 -2.35", "Ir -1.36 -1.66 2.34", "Ir 1.36 -1.66 2.34", "Ir -2.71 -1.66 0.00", "Ir 1.36 -1.66 -2.35", "Ir 0.00 2.77 1.56", "Ir -2.71 0.56 -1.56", "Ir 1.36 2.77 -0.78", "Ir 2.72 -1.66 0.00", "Ir -1.36 2.77 -0.78", "Ir 2.72 0.56 -1.56"]}}, "run_times": ["PBEsol relaxation of the host alone in the dipole's cell, with a search for lower electronic states, in our DFT code (744 atoms): 332 s on one H200.", "a search of a defect's sites and shapes, with the learned potential PET-MAD, 2 runs (288 to 744 atoms): 288 to 481 s each on 16 vCPUs (Intel Xeon).", "PBEsol relaxation of the defect in the dipole's cell, with a search for lower electronic states, in our DFT code, 3 runs (745 atoms): 353 to 355 s each on one H100.", "PBEsol single point of the host alone in the dipole's cell, on a finer mesh, in our DFT code (744 atoms): 432 s on one H100.", "PBEsol single point of the defect in the dipole's cell, on a finer mesh, in our DFT code (745 atoms): 284 s on one H200.", "r²SCAN single point of the defect in the dipole's cell, with a search for lower electronic states, in our DFT code (745 atoms): 446 s on one H100.", "r²SCAN single point of the host alone in the dipole's cell, with a search for lower electronic states, in our DFT code (744 atoms): 437 s on one H100.", "RPBE single point of the defect in the dipole's cell, with a search for lower electronic states, in our DFT code (745 atoms): 279 s on one H200.", "RPBE single point of the host alone in the dipole's cell, with a search for lower electronic states, in our DFT code (744 atoms): 259 s on one H100.", "PBEsol relaxation of the host alone in the perfect supercell, with a search for lower electronic states, in our DFT code (288 atoms): 1,248 s on 16 vCPUs (AMD EPYC).", "PBEsol relaxation of the defect in the perfect supercell, with a search for lower electronic states, in our DFT code (289 atoms): 1,926 s on 16 vCPUs (AMD EPYC).", "PBEsol single point of the host alone in the perfect supercell, on a finer mesh, in our DFT code (288 atoms): 49 s on one H200.", "PBEsol single point of the defect in the perfect supercell, on a finer mesh, in our DFT code (289 atoms): 64 s on one H200.", "r²SCAN single point of the defect in the perfect supercell, with a search for lower electronic states, in our DFT code (289 atoms): 3,975 s on 16 vCPUs (AMD EPYC).", "r²SCAN single point of the host alone in the perfect supercell, with a search for lower electronic states, in our DFT code (288 atoms): 2,017 s on 16 vCPUs (AMD EPYC).", "RPBE single point of the defect in the perfect supercell, with a search for lower electronic states, in our DFT code (289 atoms): 1,897 s on 16 vCPUs (Intel Xeon).", "RPBE single point of the host alone in the perfect supercell, with a search for lower electronic states, in our DFT code (288 atoms): 1,355 s on 16 vCPUs (AMD EPYC)."]}